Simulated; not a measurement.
{"series": "Ordered monolayers: R = octyl; Si(111), with one H on each top Si atom; 5.21 molecules per nm²", "what_changes": "the head", "about": "These values are gathered from the members' own records, and the series may have further members that aren't given here. A pair of members is compared in the methods that have both. The methods disagree on it if two put it in opposite orders, each by more than any stated margin, and it's otherwise too close to tell if one is within that margin. Signs are counted likewise. A percentage is null where the mean size is within the margin. Agreement between methods doesn't show that they're right.", "quantities": [{"quantity": "the energy of the equation, per molecule, in eV", "methods_and_checks": ["Plane-wave PAW DFT in VASP 6.6.1, at 0 K with no vibrations. rev-vdW-DF2 relaxed the structures, and r²SCAN+rVV10, optB88-vdW and BEEF-vdW are single points on those. These calculations missed our marks against measured monolayers, as their changes of work function are off by 69 to 87%, mostly too negative, and their energies are unchecked. A second, harder search of 55 random layers found a packing over 0.1 eV lower for 3 of them, by up to 0.3 eV (16%). It moved their changes of work function, which depend strongly on the packing, by about 0.14 eV (12%) on average, and by up to 1.6 eV."], "members": [{"member": "Si–H* + R–CH=CH₂ → Si–CH₂CH₂R*", "rev-vdW-DF2": -1.98, "r²SCAN+rVV10": -2.08, "optB88-vdW": -2.27, "BEEF-vdW": -1.44}, {"member": "Si–H* + R–C≡CH → Si–CH=CHR*", "rev-vdW-DF2": -2.69, "r²SCAN+rVV10": -2.81, "optB88-vdW": -2.98, "BEEF-vdW": -2.23}], "agreement": {"margin": 0.1, "all methods": {"on_each_member's_sign": {"agree": 2, "disagree": 0}, "on_each_pair's_order": {"agree": 1, "disagree": 0}}, "r²SCAN+rVV10 against rev-vdW-DF2": {"on_each_member's_sign": {"agree": 2, "disagree": 0}, "on_each_pair's_order": {"agree": 1, "disagree": 0}, "mean_difference": -0.11, "mean_absolute_difference_as_percent_of_the_mean_size": 4.7, "mean_absolute_difference_in_changes_between_members_as_percent_of_their_mean_size": 2.8}, "optB88-vdW against rev-vdW-DF2": {"on_each_member's_sign": {"agree": 2, "disagree": 0}, "on_each_pair's_order": {"agree": 1, "disagree": 0}, "mean_difference": -0.29, "mean_absolute_difference_as_percent_of_the_mean_size": 12.4, "mean_absolute_difference_in_changes_between_members_as_percent_of_their_mean_size": 0.0}, "BEEF-vdW against rev-vdW-DF2": {"on_each_member's_sign": {"agree": 2, "disagree": 0}, "on_each_pair's_order": {"agree": 1, "disagree": 0}, "mean_difference": 0.5, "mean_absolute_difference_as_percent_of_the_mean_size": 21.4, "mean_absolute_difference_in_changes_between_members_as_percent_of_their_mean_size": 11.3}}}, {"quantity": "the change of work function, in eV", "methods_and_checks": ["Plane-wave PAW DFT in VASP 6.6.1, at 0 K with no vibrations. rev-vdW-DF2 relaxed the structures, and r²SCAN+rVV10, optB88-vdW and BEEF-vdW are single points on those. These calculations missed our marks against measured monolayers, as their changes of work function are off by 69 to 87%, mostly too negative, and their energies are unchecked. A second, harder search of 55 random layers found a packing over 0.1 eV lower for 3 of them, by up to 0.3 eV (16%). It moved their changes of work function, which depend strongly on the packing, by about 0.14 eV (12%) on average, and by up to 1.6 eV."], "members": [{"member": "Si–H* + R–CH=CH₂ → Si–CH₂CH₂R*", "rev-vdW-DF2": -0.92, "r²SCAN+rVV10": -0.92, "optB88-vdW": -0.92, "BEEF-vdW": -0.92}, {"member": "Si–H* + R–C≡CH → Si–CH=CHR*", "rev-vdW-DF2": -1.17, "r²SCAN+rVV10": -1.2, "optB88-vdW": -1.16, "BEEF-vdW": -1.18}], "agreement": {"margin": 0.3, "all methods": {"on_each_member's_sign": {"agree": 2, "disagree": 0}, "on_each_pair's_order": {"agree": 0, "disagree": 0, "too_close_to_tell": 1}}, "r²SCAN+rVV10 against rev-vdW-DF2": {"on_each_member's_sign": {"agree": 2, "disagree": 0}, "on_each_pair's_order": {"agree": 0, "disagree": 0, "too_close_to_tell": 1}, "mean_difference": -0.015, "mean_absolute_difference_as_percent_of_the_mean_size": 1.4, "mean_absolute_difference_in_changes_between_members_as_percent_of_their_mean_size": null}, "optB88-vdW against rev-vdW-DF2": {"on_each_member's_sign": {"agree": 2, "disagree": 0}, "on_each_pair's_order": {"agree": 0, "disagree": 0, "too_close_to_tell": 1}, "mean_difference": 0.005, "mean_absolute_difference_as_percent_of_the_mean_size": 0.5, "mean_absolute_difference_in_changes_between_members_as_percent_of_their_mean_size": null}, "BEEF-vdW against rev-vdW-DF2": {"on_each_member's_sign": {"agree": 2, "disagree": 0}, "on_each_pair's_order": {"agree": 0, "disagree": 0, "too_close_to_tell": 1}, "mean_difference": -0.005, "mean_absolute_difference_as_percent_of_the_mean_size": 0.5, "mean_absolute_difference_in_changes_between_members_as_percent_of_their_mean_size": null}}}]}